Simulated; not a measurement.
{"film": "amorphous In–Ga–Zn oxide (In:Ga:Zn = 10:1:1)", "defect": "an added N₂ molecule", "series": "N₂ molecules in amorphous In–Ga–Zn oxide (In:Ga:Zn = 10:1:1), from site to site", "method": "Plane-wave PAW DFT in our DFT code, at the one k-point (¼, ¼, ¼) and at the film's own fixed lattice. r²SCAN found the structures, with the middle of a smooth cutoff at 330 eV in the searches and then at 540 eV. HSE06, DD-PBE0 and HISS are single points at those structures, at 510 eV. DD-PBE0 has 1/ε∞ = 0.25 of exact exchange, by the film's calculated ε∞, and HISS is a double range-separated hybrid. An even number of electrons was relaxed without spin, and then tested for a lower magnetic state in r²SCAN, but not in the hybrids. \"HSE06, relaxed\" is no single point, but has each structure converged again in HSE06. At each charge DFT relaxed starting structures about the site. Where a first round of those gave a form of the wanted sort, with an even number of electrons, a learned potential proposed more. The lowest form of that sort was taken, which needn't be the lowest in the cell. Where hops were searched, it then settled, step by step, into any lower minimum that it reaches with its charge kept, either over less than 0.2 eV or, if that minimum is no hop away, by a way no higher than its lowest hop. The film wasn't annealed about it. Only whole, neutral N₂ was searched. The first starts lay within about 3.5 Å of the chosen O, and were followed wherever they relaxed to. No dispersion correction was added, which would lower a molecule's energy in the film. Its turning and rattling are treated as harmonic vibrations, which is crude in a wide void. A hop moves the defect by over 1.5 Å, or changes which anions are bonded to each other. It keeps its charge all the way, and in r²SCAN has a barrier back of at least 0.15 eV. Ways on which the charge leaves for a band weren't aimed at, and don't count. A hop may only cross the void that it's in, and leaving that can take several times as much, so the lowest doesn't show how mobile it is. It starts beside its cell's widest void, so the barriers to leaving that are probably higher than those between narrower places. A hop's barrier is r²SCAN's highest saddle over the start, with no zero-point energy or correction for images. Where it has several, those within 0.1 eV of that one were tested too, and some lower ones, as where its prefactor is large. Its rate adds the waiting time over any of them that lengthens the wait by a quarter or more in some method. An untested one may still be the slowest. A rate is along that one way, and counts no time in any minimum but the start. A hop's end may fall further. A single hop may be undone, so these aren't the activation energies of diffusion. Climbing-image nudged elastic bands (NEBs) ran towards the likeliest neighbouring minima. A saddle was sought at each hump, and any that converged was relaxed down both sides, until saddles, or NEBs with no hump, joined the two ends, or a few rounds had run. The lowest hops found are given, with each sort of end in turn. Rates are from harmonic transition-state theory with quantum modes and no thermal expansion, times Skodje and Truhlar's tunnelling factor for a parabolic barrier. A prefactor is one saddle's rate divided by exp(−barrier/kT), so it includes the zero-point energy, which the barrier leaves out. Every method's rate has r²SCAN's prefactor, in which any other mode within 15 cm⁻¹ of zero counts as 15. The modes are the whole cell's, at the lower cutoff. Structures and charges are r²SCAN's. A way that was still unjoined after a few rounds of NEBs was dropped, unless those put it under every joined hop, in which case more were run. In, Ga and Zn count as bonded to O, F or N within 2.65, 2.35 and 2.5 Å, and to Cl within 0.35 more. Two anions are bonded within 2.1 Å, or 2.3 with Cl. A metal's count of O leaves out an added O₂. Its bond to O is broken or made if it passes that length by 0.15 Å on both sides.", "film's_making": "The film is modelled by 7 cubic, periodic and stoichiometric cells of 177 atoms, with no surface and no hydrogen of their own. A learned potential cooled each from a melt, at 30 K/ps from 1,900 to 700 K, at no pressure. Most compositions were cooled more slowly, but those like this one then tend to crystallise. 1 more of this film's cells was dropped for beginning to crystallise. r²SCAN relaxed the cells to zero pressure, though a cube keeps a shear stress of about 1 GPa, and aged them: it put a vacancy (neutral, and +2) or a proton at each O, or a hydride beside each metal atom, relaxed, undid that and relaxed again, and kept any form that was over 0.04 eV lower with no O–O or metal–metal bond. A wider search can still find lower ones. A sputtered or ALD film isn't made so, and its structure may differ.", "known_errors": "At 14 sites of seven such defects in two compositions, r²SCAN's search was repeated with about twice the starts and paths. Two, of F and Cl in an O's place, found lower starts and hadn't ended. Of the others' 14 lowest barriers, eight stayed within 0.05 eV, and six fell, by 3 to 23%, so a lower hop is often missed. Converged again in cells four times as large, in r²SCAN at the lower cutoff, 13 barriers moved by 0.06 eV (root mean square; 4% of their mean), and one of them by about 20%. Another, which moves 26 atoms, didn't converge there. At the same structures, 94 r²SCAN barriers, none of them O₂'s, differed in VASP by 0.05 eV (root mean square; 4% of their mean), and the oxide ion's by 9%. Against the RPA at the same structures, 131 barriers of F, Cl, N₂ and the oxide ion differed by 8% in r²SCAN, 4% in HSE06, 5% in DD-PBE0 and 14% in HISS (root mean squares, over their mean of 1.3 eV). These defects' prefactors weren't tested, and nor was the harmonic approximation.", "lab_check": "We know of no measured barrier or rate that is surely this defect's, so these values are unchecked.", "cell": {"atoms": "In60 Ga6 Zn6 O105", "side_Å": 13.43, "film's_density_g/cm³": 6.57}, "site": "cell 7, site 142, an O that was chosen beside its cell's widest void", "charges": [{"charge": "0", "start": {"it_is": "an N₂ molecule", "bonds": ["N–N at 1.096 Å"], "its_anions": [{"atom": "N", "its_metals_(and_how_many_O_each_has)": "In at 2.61 Å (5 O), In at 2.63 Å (5 O)", "Bader_charge_e": -0.09}, {"atom": "N", "its_metals_(and_how_many_O_each_has)": "Zn at 2.23 Å (4 O)", "Bader_charge_e": -0.04}]}, "search": "12 relaxations at neighbouring places, 15 NEBs and 12 saddles, some of which may be the same", "hops": [{"hop": "N₂ moves to another place", "its_move_Å": 1.98, "saddles_on_the_way": 3, "at_the_highest": "a rearrangement on the way", "film's_change": {"furthest_move": "In by 2.23 Å", "move_over_0.5_Å": "5 In, 2 N and 7 O", "bonds_broken": "10 In–O", "bonds_made": "6 In–O"}, "saddle": {"its_unstable_mode_moves_most": "In", "bonds": ["N–N at 1.094 Å"], "its_anions": [{"atom": "N", "its_metals_(and_how_many_O_each_has)": "none", "Bader_charge_e": 0.0}, {"atom": "N", "its_metals_(and_how_many_O_each_has)": "In at 2.52 Å (5 O)", "Bader_charge_e": -0.08}], "moving_O's_metals": "Ga at 1.84 Å (4 O), Zn at 1.89 Å (4 O), In at 2.16 Å (5 O)", "atoms_within_3.5_Å_of_the_moving_O_xyz": "O 0.00 0.00 0.00; Ga -0.49 -1.77 0.17; Zn 1.62 0.71 -0.66; In -1.01 1.77 0.73; O 0.88 2.49 -0.11; O -1.62 -1.87 -1.37; O -1.64 -1.75 1.59; O 1.08 -2.68 -0.05; O -2.58 1.36 -0.55; In -0.68 -0.40 -2.92; O -0.04 1.61 -2.87", "imaginary_wavenumber_cm⁻¹": 69}, "end": {"it_is": "an N₂ molecule", "bonds": ["N–N at 1.094 Å"], "its_anions": [{"atom": "N", "its_metals_(and_how_many_O_each_has)": "none", "Bader_charge_e": -0.01}, {"atom": "N", "its_metals_(and_how_many_O_each_has)": "In at 2.56 Å (5 O)", "Bader_charge_e": -0.07}]}, "end_over_the_start_eV": {"r²SCAN": 1.11, "HSE06": 1.06, "DD-PBE0": 1.06, "HISS": 1.16}, "barrier_eV": {"r²SCAN": 1.28, "HSE06": 1.3, "DD-PBE0": 1.31, "HISS": 1.48}, "barrier's_range_across_methods": {"eV": 0.2, "percent_of_their_mean": 15}, "zero-point_change_eV": -0.04, "rates": {"100 °C": {"prefactor_THz": 70.0, "log10_of_the_rate_per_second": {"r²SCAN": -3.5, "HSE06": -3.8, "DD-PBE0": -3.8, "HISS": -6.1}, "range_in_decades": 2.7}, "250 °C": {"prefactor_THz": 63.0, "log10_of_the_rate_per_second": {"r²SCAN": 1.5, "HSE06": 1.3, "DD-PBE0": 1.2, "HISS": -0.4}, "range_in_decades": 1.9}, "400 °C": {"prefactor_THz": 61.0, "log10_of_the_rate_per_second": {"r²SCAN": 4.2, "HSE06": 4.0, "DD-PBE0": 4.0, "HISS": 2.7}, "range_in_decades": 1.5}}, "notes": ["At the end, relaxing in HSE06 led to another structure, with a move of 0.6 Å, so that has no value.", "Much of the cell rearranges on the way, so its barrier and prefactor may depend strongly on the cell's size."]}], "barriers_of_the_other_hops_that_were_found,_in_r²SCAN_at_the_lower_cutoff_eV": [1.52], "notes": ["At the start, relaxing in HSE06 led to another structure, with a move of 0.6 Å, so that has no value."]}], "note_on_the_runs": "A run of rough relaxations has up to four, with the time of all and the steps of the longest.", "run_times": ["rough r²SCAN relaxations of a search, in our DFT code, 3 runs (179 atoms): 1,238 to 3,271 s each on 4 vCPUs (Intel Xeon).", "rough r²SCAN bands, with their saddles and descents, in our DFT code, 15 runs (179 atoms): 574 to 7,855 s each on 4 vCPUs (AMD EPYC, AMD EPYC 9755, Intel Xeon).", "r²SCAN saddle search and single point, in our DFT code (179 atoms): 920 s on 8 vCPUs (AMD EPYC 9755).", "single points in HSE06, DD-PBE0, HISS, with the search for lower states, in our DFT code, 2 runs (179 atoms): 42 s each on one H100.", "HSE06 saddle search and single point, in our DFT code (179 atoms): 43 s on one H100.", "r²SCAN relaxation and single point, in our DFT code (179 atoms): 408 s on 8 vCPUs (AMD EPYC 9755).", "HSE06 relaxation and single point, in our DFT code (179 atoms): 27 s on one H100.", "the whole cell's rough r²SCAN force constants, by finite differences, in our DFT code, 4 runs (179 atoms): 233 to 267 s each on one H100.", "single points in r²SCAN, HSE06, DD-PBE0, HISS, with the search for lower states, in our DFT code, 3 runs (179 atoms): 43 to 59 s each on one H100."]}